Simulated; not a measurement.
{"property": "segregation of a dopant, solute or vacancy to a planar fault", "host": "Ag", "host_structure": "fcc", "fault": "top of the slip by 1/6[1 1 -2] on (1 1 1)", "guest": "a vacancy of Ag", "series": ["Guests on sites of Ag at the top of the slip by 1/6[1 1 -2] on (1 1 1) in fcc Ag"], "definition": "A segregation energy is that of the cell with the guest at a site, less that with it at the reference, 10.7 Å from the fault's middle. A negative one means that the fault binds the guest. The crystal has slipped by 0.52 of the vector, where its energy is highest, so a negative one lowers the barrier to slip.", "method": "r²SCAN, with plane waves and PAW, in a fixed periodic cell of 108 sites, in which the faults lie 21 Å apart and the guest 10.1 Å from its images. The learned potential PET-MAD, which knows no charge, relaxed 15 starts, with the guest or its neighbours pushed off each site. r²SCAN relaxed every atom, from each ideal site, keeping each start's symmetry, with each atomic plane's centre held sideways. The plane waves faded out smoothly about a cutoff of 420 eV, with Gaussian smearing of 0.2 eV, and energies are taken to zero width. It was relaxed on 4×4×1 k-points, and its energy is on 6×6×2. The DFT code's search for lower electronic states ran on each final structure, on the coarser mesh, and included magnetic ones. PBEsol and RPBE repeated the main sites as single points on r²SCAN's structures, at 330 and 330 eV. The structures were scaled by 0.988 for PBEsol and 1.026 for RPBE, which brings the pure host to that functional's own volume. There is no spin–orbit coupling, and no vibration or temperature. Neighbours are listed out to 3.54 Å, or to 1.22 times the nearest one's distance if that is more.", "known_errors": "These segregation energies haven't been checked against measurements. Wider or longer cells, or denser k-meshes, moved the energies of ten substitutional solutes in nonmagnetic elemental metals by 0.005 eV (5%) on average, and at most by 0.02. Larger cells weren't tried in compounds. A search with three times the starts and no symmetry changed one of 13 cases drawn at random, none of them an interstitial, by over 0.01 eV. That was Ni in TiN, by 0.06, which can leave its site in several directions. A metal's expansion is an estimate, corrected by the finer mesh's stress and a guessed stiffness, and can differ by 0.05 Å from its relaxed structure's.", "segregation_energy_on_the_site_nearest_the_fault's_middle_eV": {"r2SCAN": -0.022, "PBEsol": -0.024, "RPBE": -0.023}, "agreement": "The methods agree on the sign. They span 0.002, or 9% of their mean size.", "sites": [{"height_ang": -1.22, "segregation_energy_eV": {"r2SCAN": -0.022, "PBEsol": -0.024, "RPBE": -0.023}, "r2SCAN": {"without_the_guest": {"neighbours_ang": "2 Ag at 2.839, 9 Ag at 2.904, 1 Ag at 3.479, 1 Ag at 3.527", "bader_charge_e": 0.0}, "neighbours_ang": "2 Ag at 2.733, 4 Ag at 2.852, 1 Ag at 2.856, 2 Ag at 2.862, 2 Ag at 2.899, 1 Ag at 3.494, 1 Ag at 3.541", "segregation_on_the_coarser_mesh_eV": -0.022}}, {"height_ang": -3.59, "segregation_energy_eV": {"r2SCAN": -0.002, "PBEsol": 0.001, "RPBE": -0.002}, "r2SCAN": {"without_the_guest": {"neighbours_ang": "12 Ag at 2.903", "bader_charge_e": 0.0}, "neighbours_ang": "6 Ag at 2.860, 6 Ag at 2.869", "segregation_on_the_coarser_mesh_eV": 0.002}}, {"height_ang": -5.96, "segregation_energy_eV": {"r2SCAN": -0.001}, "r2SCAN": {"without_the_guest": {"neighbours_ang": "12 Ag at 2.903", "bader_charge_e": 0.0}, "neighbours_ang": "6 Ag at 2.860, 6 Ag at 2.870", "segregation_on_the_coarser_mesh_eV": 0.0}}, {"height_ang": -8.33, "segregation_energy_eV": {"r2SCAN": -0.002}, "r2SCAN": {"without_the_guest": {"neighbours_ang": "12 Ag at 2.903", "bader_charge_e": 0.0}, "neighbours_ang": "6 Ag at 2.860, 6 Ag at 2.870", "segregation_on_the_coarser_mesh_eV": 0.0}}, {"height_ang": -10.7, "role": "the reference", "stands_at_eV": 0.0, "r2SCAN": {"without_the_guest": {"neighbours_ang": "12 Ag at 2.903", "bader_charge_e": 0.0}, "neighbours_ang": "6 Ag at 2.860, 6 Ag at 2.870"}}], "relaxation_volume_at_the_reference_from_the_cell's_pressure_r2SCAN_ang3": -5.5, "clean_fault_r2SCAN": {"energy_mJ_per_m2": 103, "expansion_along_the_normal_ang": 0.07, "volume_for_each_site_ang3": 17.36}, "perfect_crystal_r2SCAN": {"space_group": "Fm-3m (225)", "unstrained_cell_to_which_the_indices_refer": {"a_ang": 4.105, "b_ang": 4.105, "c_ang": 4.105, "alpha": 90.0, "beta": 90.0, "gamma": 90.0}, "bulk_modulus_at_fixed_shape_and_sites_GPa": 103}, "structures_r2SCAN": {"about": "The atoms are those nearest the guest, in Å from it, with z along the fault's normal.", "cell_ang": [[8.708, -5.028, 0.0], [0.0, 10.055, 0.0], [0.755, 0.436, 21.407]], "at_a_height_of_-1.22_ang": ["Ag 0.739 -1.207 2.338", "Ag -0.676 1.243 2.338", "Ag -2.850 0.010 0.008", "Ag -1.416 -2.474 0.008", "Ag 1.419 2.474 0.010", "Ag 2.853 -0.008 0.010", "Ag -1.429 -0.825 -2.331", "Ag 1.433 -0.827 -2.336", "Ag 0.001 1.654 -2.336", "Ag 1.449 -2.511 -0.021", "Ag -1.450 2.510 -0.021", "Ag -2.162 -1.248 2.445", "Ag 2.219 1.281 2.444", "Ag 2.902 1.675 -2.349", "Ag -0.001 -3.350 -2.366", "Ag -2.902 1.674 -2.366", "Ag -0.693 -3.744 2.430", "Ag -3.589 1.271 2.430", "Ag 3.651 -1.241 2.428", "Ag 0.751 3.782 2.428", "Ag -0.690 -0.398 4.767", "Ag 2.200 -3.743 2.423", "Ag -2.141 3.777 2.423", "Ag 1.453 0.839 -4.719", "Ag -4.340 -0.834 -2.357", "Ag -2.893 -3.342 -2.357", "Ag -1.449 0.837 -4.722", "Ag 0.001 -1.674 -4.722", "Ag -4.350 -2.511 0.014", "Ag 2.898 -3.352 -2.372"], "at_the_reference": ["Ag 1.432 0.827 2.333", "Ag -1.432 -0.827 -2.333", "Ag 0.000 -1.654 2.333", "Ag 1.432 -0.827 -2.333", "Ag -1.432 0.827 2.333", "Ag 0.000 1.654 -2.333", "Ag 1.434 2.485 0.001", "Ag 2.869 -0.001 0.001", "Ag -1.434 -2.485 -0.001", "Ag -2.869 0.001 -0.001", "Ag 1.435 -2.486 0.000", "Ag -1.435 2.486 0.000", "Ag 2.898 1.673 -2.358", "Ag -2.898 -1.673 2.358", "Ag 0.000 -3.347 -2.358", "Ag 2.898 -1.674 2.358", "Ag -2.898 1.674 -2.358", "Ag 0.000 3.347 2.358", "Ag 1.450 -0.837 4.721", "Ag 0.000 -1.674 -4.721", "Ag 0.000 1.674 4.721", "Ag -1.450 0.837 -4.721", "Ag 1.450 0.837 -4.721", "Ag -1.450 -0.837 4.721", "Ag 2.895 3.347 2.362", "Ag -4.346 -0.834 -2.362", "Ag 4.346 0.834 2.362", "Ag -2.895 -3.347 -2.362", "Ag 1.451 -4.181 2.362", "Ag 2.896 -3.347 -2.362"]}, "run_times": ["r²SCAN relaxation of the perfect crystal, in the DFT code (1 atoms): 11 s on 8 vCPUs (AMD EPYC).", "r²SCAN single points of the perfect crystal, in the DFT code (9 atoms): 43 s on 8 vCPUs (AMD EPYC).", "r²SCAN relaxations and single points along a slip, in the DFT code, 2 runs (9 atoms): 97 to 761 s each on 16 vCPUs (AMD EPYC).", "a search of a guest's sites and forms on the learned potential PET-MAD (108 atoms): 30 s on 16 vCPUs (Intel Xeon).", "r²SCAN runs of the wide cell without a guest, in the DFT code, 2 runs (108 atoms): 72 to 490 s each on 16 vCPUs (AMD EPYC).", "r²SCAN relaxation and single point of a guest at one site, in the DFT code, 5 runs (107 atoms): 1,057 to 3,785 s each on 16 vCPUs (Intel Xeon, Intel Xeon 6975P-C).", "PBEsol search for the perfect crystal's volume, in the DFT code (1 atoms): 5 s on 8 vCPUs (AMD EPYC).", "PBEsol single points on r²SCAN's structures, in the DFT code, 3 runs (107 atoms): 294 to 741 s each on 16 vCPUs (AMD EPYC, Intel Xeon, Intel Xeon 6975P-C).", "RPBE search for the perfect crystal's volume, in the DFT code (1 atoms): 6 s on 8 vCPUs (AMD EPYC).", "RPBE single points on r²SCAN's structures, in the DFT code, 3 runs (107 atoms): 238 to 1,540 s each on 16 vCPUs (AMD EPYC, Intel Xeon)."]}